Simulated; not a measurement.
{"series": "Diffusion of Na along the Σ5 (310)[001] symmetric tilt boundary of metals", "what_changes": "the host", "about": "These values are gathered from the members' own records, and the series may have further members that aren't given here. A pair of members is compared in the methods that have both. The methods disagree on it if two put it in opposite orders, each by more than any stated margin, and it's otherwise too close to tell if one is within that margin. Signs are counted likewise. A percentage is null where the mean size is within the margin. Agreement between methods doesn't show that they're right.", "quantities": [{"quantity": "activation energy in the easiest direction, in eV", "methods_and_checks": ["r²SCAN forms and saddles in the DFT code, from a learned potential's search, with the other methods as single points on those structures, scaled to their own lattices. They're at 0 K, with one defect in a small periodic cell. Each activation energy counts from the lowest state in its own cell, so a boundary that binds the mover can have a higher one than the crystal and still carry more. H, B, C, N and O were made to travel only as interstitials. This sort missed its lab check, of activation energies in metals. Differences between guests in one metal were off by 0.41 eV, or 148% of their measured size. Differences between metals' self-diffusion were off by 0.50 eV, or 54% of their measured size. Most guests' measurements are of the triple product, which includes segregation, and were compared with the route's top over the guest in the perfect crystal. The median of three of our higher-energy boundaries stood for a polycrystal. Each was taken in its easiest direction, though a real polycrystal needs the harder ones too."], "members": [{"member": "Cu (fcc)", "r²SCAN": 1.62, "PBEsol": 1.61, "RPBE": 1.49}, {"member": "Mo (bcc)", "r²SCAN": 2.57, "PBEsol": 2.49, "RPBE": 2.37}, {"member": "Ir (fcc)", "r²SCAN": 3.37, "PBEsol": 3.44, "RPBE": 3.13}], "agreement": {"margin": 0.05, "all methods": {"on_each_member's_sign": {"agree": 3, "disagree": 0}, "on_each_pair's_order": {"agree": 3, "disagree": 0}}, "PBEsol against r²SCAN": {"on_each_member's_sign": {"agree": 3, "disagree": 0}, "on_each_pair's_order": {"agree": 3, "disagree": 0}, "mean_difference": -0.00667, "mean_absolute_difference_as_percent_of_the_mean_size": 2.1, "mean_absolute_difference_in_changes_between_members_as_percent_of_their_mean_size": 8.6}, "RPBE against r²SCAN": {"on_each_member's_sign": {"agree": 3, "disagree": 0}, "on_each_pair's_order": {"agree": 3, "disagree": 0}, "mean_difference": -0.19, "mean_absolute_difference_as_percent_of_the_mean_size": 7.5, "mean_absolute_difference_in_changes_between_members_as_percent_of_their_mean_size": 6.3}}}, {"quantity": "segregation energy of the lowest state, in eV (negative where it's bound)", "methods_and_checks": ["r²SCAN forms and saddles in the DFT code, from a learned potential's search, with the other methods as single points on those structures, scaled to their own lattices. They're at 0 K, with one defect in a small periodic cell. Each activation energy counts from the lowest state in its own cell, so a boundary that binds the mover can have a higher one than the crystal and still carry more. H, B, C, N and O were made to travel only as interstitials. This sort missed its lab check, of activation energies in metals. Differences between guests in one metal were off by 0.41 eV, or 148% of their measured size. Differences between metals' self-diffusion were off by 0.50 eV, or 54% of their measured size. Most guests' measurements are of the triple product, which includes segregation, and were compared with the route's top over the guest in the perfect crystal. The median of three of our higher-energy boundaries stood for a polycrystal. Each was taken in its easiest direction, though a real polycrystal needs the harder ones too."], "members": [{"member": "Cu (fcc)", "r²SCAN": -1.32, "PBEsol": -1.3, "RPBE": -1.24}, {"member": "Mo (bcc)", "r²SCAN": -0.67, "PBEsol": -0.57, "RPBE": -0.62}, {"member": "Ir (fcc)", "r²SCAN": -1.25, "PBEsol": -1.28, "RPBE": -1.3}], "agreement": {"margin": 0.05, "all methods": {"on_each_member's_sign": {"agree": 3, "disagree": 0}, "on_each_pair's_order": {"agree": 2, "disagree": 1}}, "PBEsol against r²SCAN": {"on_each_member's_sign": {"agree": 3, "disagree": 0}, "on_each_pair's_order": {"agree": 2, "disagree": 0, "too_close_to_tell": 1}, "mean_difference": 0.03, "mean_absolute_difference_as_percent_of_the_mean_size": 4.6, "mean_absolute_difference_in_changes_between_members_as_percent_of_their_mean_size": 20.0}, "RPBE against r²SCAN": {"on_each_member's_sign": {"agree": 3, "disagree": 0}, "on_each_pair's_order": {"agree": 2, "disagree": 1}, "mean_difference": 0.0267, "mean_absolute_difference_as_percent_of_the_mean_size": 5.6, "mean_absolute_difference_in_changes_between_members_as_percent_of_their_mean_size": 20.0}}}, {"quantity": "activation energy in the easiest direction less the perfect crystal's, in eV", "methods_and_checks": ["r²SCAN forms and saddles in the DFT code, from a learned potential's search, with the other methods as single points on those structures, scaled to their own lattices. They're at 0 K, with one defect in a small periodic cell. Each activation energy counts from the lowest state in its own cell, so a boundary that binds the mover can have a higher one than the crystal and still carry more. H, B, C, N and O were made to travel only as interstitials. This sort missed its lab check, of activation energies in metals. Differences between guests in one metal were off by 0.41 eV, or 148% of their measured size. Differences between metals' self-diffusion were off by 0.50 eV, or 54% of their measured size. Most guests' measurements are of the triple product, which includes segregation, and were compared with the route's top over the guest in the perfect crystal. The median of three of our higher-energy boundaries stood for a polycrystal. Each was taken in its easiest direction, though a real polycrystal needs the harder ones too."], "members": [{"member": "Cu (fcc)", "r²SCAN": 0.01, "PBEsol": -0.11, "RPBE": 0.13}, {"member": "Mo (bcc)", "r²SCAN": -1.58, "PBEsol": -1.52, "RPBE": -1.34}, {"member": "Ir (fcc)", "r²SCAN": -0.75, "PBEsol": -1.02, "RPBE": -0.68}], "agreement": {"margin": 0.05, "all methods": {"on_each_member's_sign": {"agree": 2, "disagree": 1}, "on_each_pair's_order": {"agree": 3, "disagree": 0}}, "PBEsol against r²SCAN": {"on_each_member's_sign": {"agree": 2, "disagree": 0, "too_close_to_tell": 1}, "on_each_pair's_order": {"agree": 3, "disagree": 0}, "mean_difference": -0.11, "mean_absolute_difference_as_percent_of_the_mean_size": 19.2, "mean_absolute_difference_in_changes_between_members_as_percent_of_their_mean_size": 20.8}, "RPBE against r²SCAN": {"on_each_member's_sign": {"agree": 2, "disagree": 0, "too_close_to_tell": 1}, "on_each_pair's_order": {"agree": 3, "disagree": 0}, "mean_difference": 0.143, "mean_absolute_difference_as_percent_of_the_mean_size": 18.4, "mean_absolute_difference_in_changes_between_members_as_percent_of_their_mean_size": 10.7}}}, {"quantity": "activation energy of that mover's dilute flux in the easiest direction less the perfect crystal's, in eV (with the segregation energy counted)", "methods_and_checks": ["r²SCAN forms and saddles in the DFT code, from a learned potential's search, with the other methods as single points on those structures, scaled to their own lattices. They're at 0 K, with one defect in a small periodic cell. Each activation energy counts from the lowest state in its own cell, so a boundary that binds the mover can have a higher one than the crystal and still carry more. H, B, C, N and O were made to travel only as interstitials. This sort missed its lab check, of activation energies in metals. Differences between guests in one metal were off by 0.41 eV, or 148% of their measured size. Differences between metals' self-diffusion were off by 0.50 eV, or 54% of their measured size. Most guests' measurements are of the triple product, which includes segregation, and were compared with the route's top over the guest in the perfect crystal. The median of three of our higher-energy boundaries stood for a polycrystal. Each was taken in its easiest direction, though a real polycrystal needs the harder ones too."], "members": [{"member": "Cu (fcc)", "r²SCAN": -1.31, "PBEsol": -1.41, "RPBE": -1.12}, {"member": "Mo (bcc)", "r²SCAN": -2.25, "PBEsol": -2.1, "RPBE": -1.96}, {"member": "Ir (fcc)", "r²SCAN": -2.0, "PBEsol": -2.3, "RPBE": -1.98}], "agreement": {"margin": 0.05, "all methods": {"on_each_member's_sign": {"agree": 3, "disagree": 0}, "on_each_pair's_order": {"agree": 2, "disagree": 1}}, "PBEsol against r²SCAN": {"on_each_member's_sign": {"agree": 3, "disagree": 0}, "on_each_pair's_order": {"agree": 2, "disagree": 1}, "mean_difference": -0.0833, "mean_absolute_difference_as_percent_of_the_mean_size": 9.9, "mean_absolute_difference_in_changes_between_members_as_percent_of_their_mean_size": 47.9}, "RPBE against r²SCAN": {"on_each_member's_sign": {"agree": 3, "disagree": 0}, "on_each_pair's_order": {"agree": 2, "disagree": 0, "too_close_to_tell": 1}, "mean_difference": 0.167, "mean_absolute_difference_as_percent_of_the_mean_size": 9.0, "mean_absolute_difference_in_changes_between_members_as_percent_of_their_mean_size": 28.7}}}]}